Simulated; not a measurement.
{"material": "P6₃/mmc InSe(0001) on Fddd Sc₂Te₃(001)", "family": "junctions of semiconductors and insulators", "design": {"substrate": "Sc2Te3", "film": "InSe", "fit": 1}, "method": "One abrupt interface between two stoichiometric slabs in vacuum, at 0 K, with the film strained to the substrate. Indices are on the axes of each space group's standard setting. Each crystal was relaxed beforehand in r²SCAN+rVV10 in VASP. The learned potential PET-MAD ranked its faces and endings, and with D3 chose the arrangement, and but for magnetic metals and some other magnets set the film's thinning and inner displacements and each slab's far face, which DFT holds as they are. r²SCAN+rVV10 in our DFT code (PAW, 480 eV, dipole correction) relaxed up to 6 Å on each side of the interface, and the same atoms of each slab alone, for up to three pairs of endings. The values are those of the pair with the highest work of separation less the cost of its two cuts, which is the potential's less what the bare slabs gain in DFT. Band edges are those of the unstrained bulk crystals in HSE06, plus any spin–orbit shift from r²SCAN in VASP, lined up by the atoms' potentials in each slab's middle, and followed to the interface along any field there.", "check_against_measurements": {"summary": "The valence offsets were compared with published measurements on 103 pairs, whatever face was measured, and the conduction offsets on 40, many of them derived from measured gaps. They were 0.91 and 0.93 eV off (root mean square). Half of the valence offsets were within 0.38 eV, but 19 missed by over 1 eV, and the worst by 3.9 eV. Sorted afterwards, those with a face that is said to be made neutral by a partly filled plane, or with a warning of a field, did no better than predicting no change, and those with a gap of over 6 eV were about 1.2 eV off. The work and the dipole are unchecked. About a fifth of the library was added after this comparison: most of its magnets, ordered alloys and semimetals, every crystal of over 24 atoms, and those with Pr, Nd or a noble gas.", "properties": {"valence offset": {"bar": "missed, with a mean error in a change of 0.92 eV, against a bar of 0.35 and 1.76 for predicting no change", "least_change_taken_as_resolved": "0.95 eV"}, "conduction offset": {"bar": "missed, with a mean error in a change of 0.70 eV, against a bar of 0.35 and 1.42 for predicting no change", "least_change_taken_as_resolved": "0.95 eV"}}}, "warnings": ["Nothing tests how far the two crystals would react in time, or whether this interface could be grown. Other faces, endings or oxygen contents can give very different values."], "caution": "Some of these results are doubtful; see the notes after them.", "substrate": {"formula": "Sc2Te3", "space_group": "Fddd", "lattice_lengths_A": [8.261, 11.688, 24.725], "face": "(001)", "cells_in_the_ending": 1, "outer_planes_before_relaxing": "ScTe₂, Sc₂Te₂ at 2.1 Å", "on_the_relaxed_bare_face": "each element's outermost atom lies at a depth of 0.0 Å for Te and 0.5 Å for Sc", "hse06_gap_eV": 0.33, "r2scan_rvv10_gap_without_spin_orbit_coupling_eV": 0.25, "spin_orbit_coupling_included": true, "bare_ionisation_energy_eV": 4.73, "bare_electron_affinity_eV": 4.4}, "film": {"formula": "InSe", "space_group": "P6_3/mmc", "lattice_lengths_A": [4.026, 4.026, 16.911], "face": "(0001)", "cells_in_the_ending": 1, "outer_planes_before_relaxing": "Se, In at 1.3 Å", "on_the_relaxed_bare_face": "each element's outermost atom lies at a depth of 0.0 Å for Se and 1.2 Å for In", "note": "The lattice lengths are the unstrained crystal's, and the bare levels the strained film's.", "hse06_gap_eV": 1.12, "r2scan_rvv10_gap_without_spin_orbit_coupling_eV": 0.81, "spin_orbit_coupling_included": true, "bare_ionisation_energy_eV": 5.71, "bare_electron_affinity_eV": 4.59}, "fit": "10 cells of InSe(0001) on 3 of Sc₂Te₃(001), with [1-100] along [110], in 144.8 Å² and 240 atoms; the film is strained by +2.6% and +0.5% in the plane and −0.9% along its normal", "values": {"valence_offset_eV": -1.26, "conduction_offset_eV": -0.47, "work_of_separation_J_per_m2": 0.23, "shortest_distance_across_A": 3.2, "interface_dipole_eV": -0.28, "alignment": "a broken gap (type III), with the lower conduction edge in InSe and the higher valence edge in Sc₂Te₃"}, "standard_errors": {"valence_offset_eV": 0.2, "conduction_offset_eV": 0.2, "interface_dipole_eV": 0.2}, "definitions": {"valence_offset_eV": "The film's valence edge less the substrate's.", "conduction_offset_eV": "The film's conduction edge less the substrate's.", "work_of_separation_J_per_m2": "The energy to part the interface into two relaxed slabs, with the film still strained.", "shortest_distance_across_A": "The shortest distance between an atom of the substrate and one of the film.", "interface_dipole_eV": "How far joining raises the film's levels against the substrate's, from where a common vacuum level puts them.", "standard_errors": "Rough allowances for tied endings, a field in a slab, charge in r²SCAN's bands or a semimetal's gap on the k-mesh. They aren't statistical, and leave out the method's own error."}, "search": ["the learned potential PET-MAD, with D3's dispersion, relaxed 32 placings, and has a work of separation of 0.24 J/m² for this one", "Sc₂Te₃ ends, before relaxing and in one cell of its face, in ScTe₂, Sc₂Te₂ at 2.1 Å", "InSe ends, before relaxing and in one cell of its face, in Se, In at 1.3 Å"], "other_endings": [], "bonding": "shortest distance across 3.20 Å (Se–Sc, the film's atom first); contacts within 1.17 times their covalent radii and 0.7 Å of both atoms' shortest: Se–Sc 0.7 per nm² at 3.20 Å", "structure": {"cell_A": [[7.156, 0.0, 0.0], [0.009, 20.238, 0.0], [0.0, 0.0, 61.44]], "symbols": "Te Te Sc Sc Te Te Sc Sc Te Te Te Te Sc Sc Te Te Sc Sc Te Te Te Te Sc Sc Te Te Sc Sc Te Te Te Te Sc Sc Te Te Sc Sc Te Te Te Te Sc Sc Te Te Sc Sc Te Te Te Te Sc Sc Te Te Sc Sc Te Te Te Te Sc Sc Te Te Sc Sc Te Te Te Te Sc Sc Te Te Sc Sc Te Te Te Te Sc Sc Te Te Sc Sc Te Te Te Te Sc Sc Te Te Sc Sc Te Te Te Te Sc Sc Te Te Sc Sc Te Te Te Te Sc Sc Te Te Sc Sc Te Te Se In In Se Se In In Se Se In In Se Se In In Se Se In In Se Se In In Se Se In In Se Se In In Se Se In In Se Se In In Se Se In In Se Se In In Se Se In In Se Se In In Se Se In In Se Se In In Se Se In In Se Se In In Se Se In In Se Se In In Se Se In In Se Se In In Se Se In In Se Se In In Se Se In In Se Se In In Se Se In In Se Se In In Se Se In In Se Se In In Se", "substrate_atoms": 120, "positions_from_the_learned_potential_A": [[7.02, 4.97, 6.85], [2.53, 1.78, 6.86], [4.77, 3.38, 7.4], [3.58, 0.0, 8.9], [6.02, 1.58, 9.11], [3.52, 5.17, 9.11], [1.19, 3.37, 8.9], [4.77, 3.38, 11.09], [2.4, 1.71, 11.02], [7.15, 5.04, 11.02], [3.58, 5.06, 13.1], [5.96, 1.69, 13.1], [1.19, 3.37, 13.13], [4.77, 3.37, 15.15], [7.14, 5.08, 15.16], [2.4, 1.66, 15.16], [2.39, 6.75, 15.17], [1.19, 3.37, 17.19], [5.96, 1.69, 17.22], [3.58, 5.06, 17.22], [2.39, 1.69, 19.28], [0.0, 5.06, 19.28], [0.0, -0.0, 19.31], [1.19, 3.37, 21.33], [3.6, 5.03, 21.34], [5.95, 1.71, 21.34], [5.97, 6.75, 21.35], [2.39, 6.75, 23.37], [7.16, 5.06, 23.4], [2.39, 1.69, 23.4], [5.96, 1.69, 25.41], [3.58, 5.04, 25.4], [5.95, 6.73, 25.44], [0.02, 0.02, 27.5], [2.39, 1.73, 27.49], [7.16, 4.98, 27.47], [4.77, 3.36, 27.53], [3.7, 20.2, 29.28], [3.6, 5.05, 29.53], [5.93, 1.65, 29.54], [2.25, 11.72, 6.85], [4.92, 8.52, 6.86], [0.01, 10.12, 7.4], [5.97, 6.75, 8.9], [1.26, 8.33, 9.11], [5.91, 11.91, 9.11], [3.58, 10.12, 8.9], [0.01, 10.12, 11.09], [4.79, 8.45, 11.02], [2.38, 11.79, 11.02], [5.97, 11.8, 13.1], [1.2, 8.43, 13.1], [3.58, 10.12, 13.13], [7.16, 10.12, 15.15], [2.37, 11.83, 15.16], [4.79, 8.41, 15.16], [4.78, 13.49, 15.17], [3.58, 10.12, 17.19], [1.2, 8.43, 17.22], [5.97, 11.81, 17.22], [4.77, 8.43, 19.28], [2.39, 11.8, 19.28], [2.39, 6.75, 19.31], [3.58, 10.12, 21.33], [5.99, 11.78, 21.34], [1.18, 8.46, 21.34], [1.2, 13.49, 21.35], [4.78, 13.49, 23.37], [2.39, 11.81, 23.4], [4.78, 8.43, 23.4], [1.17, 8.41, 25.41], [5.97, 11.81, 25.43], [1.19, 13.49, 25.47], [2.36, 6.7, 27.49], [4.69, 8.49, 27.45], [2.41, 11.73, 27.5], [0.01, 10.09, 27.52], [5.85, 6.73, 29.27], [6.07, 11.83, 29.5], [1.05, 8.28, 29.49], [4.64, 18.46, 6.85], [0.15, 15.27, 6.86], [2.39, 16.87, 7.4], [1.2, 13.5, 8.9], [3.64, 15.07, 9.11], [1.14, 18.66, 9.11], [5.97, 16.87, 8.9], [2.39, 16.87, 11.09], [0.02, 15.2, 11.02], [4.77, 18.53, 11.02], [1.2, 18.55, 13.1], [3.58, 15.18, 13.1], [5.97, 16.86, 13.13], [2.39, 16.86, 15.15], [4.76, 18.58, 15.16], [0.02, 15.15, 15.16], [0.01, 20.24, 15.17], [5.97, 16.86, 17.19], [3.59, 15.18, 17.22], [1.2, 18.55, 17.22], [7.16, 15.18, 19.28], [4.78, 18.55, 19.28], [4.78, 13.49, 19.31], [5.97, 16.86, 21.33], [1.22, 18.53, 21.34], [3.57, 15.2, 21.34], [3.59, 20.24, 21.35], [0.0, 0.0, 23.37], [4.78, 18.55, 23.4], [0.01, 15.18, 23.4], [3.57, 15.16, 25.43], [1.22, 18.56, 25.41], [3.59, 0.0, 25.44], [4.77, 13.49, 27.53], [7.12, 15.23, 27.5], [4.85, 18.46, 27.44], [2.38, 16.88, 27.52], [1.19, 13.48, 29.36], [1.34, 18.68, 29.5], [3.46, 15.13, 29.51], [1.19, 5.32, 54.59], [7.14, 7.35, 53.36], [7.13, 7.35, 50.56], [1.18, 5.33, 49.32], [7.13, 7.35, 46.21], [1.18, 5.33, 44.98], [1.18, 5.33, 42.18], [7.13, 7.35, 40.95], [1.18, 5.33, 37.83], [7.13, 7.34, 36.6], [7.14, 7.35, 33.81], [1.16, 5.34, 32.51], [1.19, 9.37, 54.59], [7.14, 11.4, 53.36], [7.13, 11.4, 50.56], [1.19, 9.38, 49.32], [7.13, 11.4, 46.21], [1.18, 9.38, 44.98], [1.18, 9.37, 42.18], [7.13, 11.4, 40.95], [1.19, 9.37, 37.83], [7.13, 11.41, 36.62], [7.11, 11.44, 33.83], [1.2, 9.43, 32.68], [4.77, 7.35, 54.59], [3.56, 9.37, 53.36], [3.55, 9.38, 50.56], [4.76, 7.35, 49.32], [3.55, 9.38, 46.21], [4.76, 7.35, 44.98], [4.76, 7.35, 42.18], [3.55, 9.37, 40.95], [4.76, 7.35, 37.83], [3.56, 9.36, 36.63], [3.57, 9.37, 33.85], [4.81, 7.38, 32.48], [1.2, 13.42, 54.59], [7.14, 15.44, 53.36], [7.14, 15.45, 50.56], [1.19, 13.42, 49.32], [7.13, 15.45, 46.21], [1.18, 13.42, 44.98], [1.18, 13.42, 42.18], [7.13, 15.45, 40.95], [1.19, 13.42, 37.83], [7.14, 15.43, 36.65], [0.02, 15.42, 33.89], [1.2, 13.43, 32.49], [4.77, 11.4, 54.59], [3.56, 13.42, 53.36], [3.56, 13.43, 50.56], [4.76, 11.4, 49.32], [3.55, 13.42, 46.21], [4.76, 11.4, 44.98], [4.76, 11.4, 42.18], [3.55, 13.42, 40.95], [4.76, 11.4, 37.83], [3.54, 13.42, 36.61], [3.55, 13.45, 33.82], [4.73, 11.4, 32.63], [1.2, 17.47, 54.59], [7.15, 19.49, 53.36], [7.14, 19.5, 50.56], [1.19, 17.47, 49.32], [7.13, 19.49, 46.21], [1.18, 17.47, 44.98], [1.18, 17.47, 42.18], [7.13, 19.49, 40.95], [1.19, 17.47, 37.83], [7.12, 19.5, 36.58], [7.14, 19.51, 33.73], [1.21, 17.4, 32.65], [4.78, 15.44, 54.59], [3.57, 17.47, 53.36], [3.56, 17.47, 50.56], [4.77, 15.45, 49.32], [3.55, 17.47, 46.21], [4.76, 15.45, 44.98], [4.76, 15.45, 42.18], [3.55, 17.47, 40.95], [4.77, 15.44, 37.83], [3.57, 17.48, 36.61], [3.6, 17.48, 33.82], [4.85, 15.45, 32.65], [1.19, 1.28, 54.59], [7.14, 3.3, 53.36], [7.13, 3.31, 50.56], [1.18, 1.28, 49.32], [7.12, 3.3, 46.21], [1.18, 1.28, 44.98], [1.18, 1.28, 42.18], [7.12, 3.3, 40.95], [1.18, 1.28, 37.83], [7.14, 3.3, 36.6], [0.0, 3.31, 33.79], [1.22, 1.29, 32.5], [4.78, 19.49, 54.59], [3.56, 1.28, 53.36], [3.55, 1.28, 50.56], [4.77, 19.5, 49.32], [3.54, 1.28, 46.21], [4.76, 19.49, 44.98], [4.76, 19.49, 42.18], [3.54, 1.28, 40.95], [4.77, 19.49, 37.83], [3.55, 1.27, 36.61], [3.55, 1.27, 33.8], [4.72, 19.49, 32.45], [4.77, 3.3, 54.59], [3.56, 5.33, 53.36], [3.55, 5.33, 50.56], [4.76, 3.31, 49.32], [3.55, 5.33, 46.21], [4.75, 3.3, 44.98], [4.75, 3.3, 42.18], [3.55, 5.33, 40.95], [4.76, 3.3, 37.83], [3.55, 5.34, 36.58], [3.55, 5.35, 33.75], [4.77, 3.3, 32.6]], "relaxed_positions_A": [[7.02, 4.97, 6.85], [2.53, 1.78, 6.86], [4.77, 3.38, 7.4], [3.58, 0.0, 8.9], [6.02, 1.58, 9.11], [3.52, 5.17, 9.11], [1.19, 3.37, 8.9], [4.77, 3.38, 11.09], [2.4, 1.71, 11.02], [7.15, 5.04, 11.02], [3.58, 5.06, 13.1], [5.96, 1.69, 13.1], [1.19, 3.37, 13.13], [4.77, 3.37, 15.15], [7.14, 5.08, 15.16], [2.4, 1.66, 15.16], [2.39, 6.75, 15.17], [1.19, 3.37, 17.19], [5.96, 1.69, 17.22], [3.58, 5.06, 17.22], [2.39, 1.69, 19.28], [0.0, 5.06, 19.28], [0.0, 0.0, 19.31], [1.19, 3.37, 21.33], [3.6, 5.03, 21.34], [5.95, 1.71, 21.34], [5.97, 6.75, 21.35], [2.39, 6.75, 23.37], [7.16, 5.06, 23.4], [2.39, 1.69, 23.4], [5.96, 1.69, 25.43], [3.58, 5.04, 25.42], [5.95, 6.73, 25.41], [0.02, 0.02, 27.49], [2.37, 1.74, 27.48], [7.16, 4.98, 27.46], [4.77, 3.36, 27.54], [3.67, 20.22, 29.25], [3.62, 5.08, 29.54], [5.91, 1.64, 29.56], [2.25, 11.72, 6.85], [4.92, 8.52, 6.86], [0.01, 10.12, 7.4], [5.97, 6.75, 8.9], [1.26, 8.33, 9.11], [5.91, 11.91, 9.11], [3.58, 10.12, 8.9], [0.01, 10.12, 11.09], [4.79, 8.45, 11.02], [2.38, 11.79, 11.02], [5.97, 11.8, 13.1], [1.2, 8.43, 13.1], [3.58, 10.12, 13.13], [7.16, 10.12, 15.15], [2.37, 11.83, 15.16], [4.79, 8.41, 15.16], [4.78, 13.49, 15.17], [3.58, 10.12, 17.19], [1.2, 8.43, 17.22], [5.97, 11.81, 17.22], [4.77, 8.43, 19.28], [2.39, 11.8, 19.28], [2.39, 6.75, 19.31], [3.58, 10.12, 21.33], [5.99, 11.78, 21.34], [1.18, 8.46, 21.34], [1.2, 13.49, 21.35], [4.78, 13.49, 23.37], [2.39, 11.81, 23.4], [4.78, 8.43, 23.4], [1.17, 8.42, 25.43], [5.97, 11.81, 25.44], [1.19, 13.49, 25.44], [2.36, 6.7, 27.49], [4.69, 8.5, 27.44], [2.42, 11.73, 27.5], [0.0, 10.09, 27.52], [5.87, 6.74, 29.24], [6.08, 11.85, 29.52], [1.04, 8.28, 29.51], [4.64, 18.46, 6.85], [0.15, 15.27, 6.86], [2.39, 16.87, 7.4], [1.2, 13.5, 8.9], [3.64, 15.07, 9.11], [1.14, 18.66, 9.11], [5.97, 16.87, 8.9], [2.39, 16.87, 11.09], [0.02, 15.2, 11.02], [4.77, 18.53, 11.02], [1.2, 18.55, 13.1], [3.58, 15.18, 13.1], [5.97, 16.86, 13.13], [2.39, 16.86, 15.15], [4.76, 18.58, 15.16], [0.02, 15.15, 15.16], [0.01, 20.24, 15.17], [5.97, 16.86, 17.19], [3.59, 15.18, 17.22], [1.2, 18.55, 17.22], [7.16, 15.18, 19.28], [4.78, 18.55, 19.28], [4.78, 13.49, 19.31], [5.97, 16.86, 21.33], [1.22, 18.53, 21.34], [3.57, 15.2, 21.34], [3.59, 20.24, 21.35], [0.0, 0.0, 23.37], [4.78, 18.55, 23.4], [0.01, 15.18, 23.4], [3.57, 15.17, 25.45], [1.22, 18.56, 25.43], [3.59, 0.0, 25.42], [4.77, 13.49, 27.53], [7.12, 15.24, 27.5], [4.85, 18.47, 27.44], [2.38, 16.87, 27.53], [1.19, 13.48, 29.32], [1.34, 18.68, 29.52], [3.45, 15.12, 29.53], [1.2, 5.33, 54.61], [7.15, 7.35, 53.38], [7.14, 7.36, 50.58], [1.19, 5.33, 49.35], [7.13, 7.35, 46.23], [1.18, 5.33, 45.0], [1.18, 5.33, 42.2], [7.13, 7.35, 40.97], [1.19, 5.33, 37.85], [7.13, 7.35, 36.62], [7.13, 7.36, 33.84], [1.16, 5.35, 32.56], [1.2, 9.37, 54.61], [7.15, 11.4, 53.38], [7.14, 11.4, 50.58], [1.19, 9.38, 49.35], [7.13, 11.4, 46.23], [1.18, 9.38, 45.0], [1.19, 9.38, 42.2], [7.13, 11.4, 40.97], [1.19, 9.38, 37.85], [7.14, 11.42, 36.63], [7.11, 11.45, 33.85], [1.19, 9.43, 32.71], [4.78, 7.35, 54.61], [3.57, 9.38, 53.38], [3.56, 9.38, 50.58], [4.77, 7.36, 49.35], [3.55, 9.38, 46.23], [4.76, 7.35, 45.0], [4.76, 7.35, 42.2], [3.55, 9.38, 40.97], [4.77, 7.35, 37.85], [3.57, 9.36, 36.65], [3.57, 9.38, 33.88], [4.8, 7.39, 32.53], [1.2, 13.42, 54.61], [7.15, 15.45, 53.38], [7.14, 15.45, 50.58], [1.19, 13.43, 49.35], [7.14, 15.45, 46.23], [1.19, 13.43, 45.0], [1.19, 13.42, 42.2], [7.14, 15.45, 40.97], [1.19, 13.42, 37.85], [7.15, 15.43, 36.66], [0.01, 15.42, 33.91], [1.2, 13.43, 32.52], [4.78, 11.4, 54.61], [3.57, 13.42, 53.38], [3.56, 13.43, 50.58], [4.77, 11.4, 49.35], [3.56, 13.43, 46.23], [4.76, 11.4, 45.0], [4.76, 11.4, 42.2], [3.56, 13.42, 40.97], [4.77, 11.4, 37.85], [3.55, 13.43, 36.63], [3.55, 13.45, 33.84], [4.73, 11.4, 32.66], [1.2, 17.47, 54.61], [7.15, 19.49, 53.38], [7.14, 19.5, 50.58], [1.2, 17.47, 49.35], [7.14, 19.5, 46.23], [1.19, 17.47, 45.0], [1.19, 17.47, 42.2], [7.14, 19.5, 40.97], [1.2, 17.47, 37.85], [7.13, 19.5, 36.59], [7.15, 19.51, 33.76], [1.21, 17.41, 32.68], [4.78, 15.45, 54.61], [3.57, 17.47, 53.38], [3.56, 17.48, 50.58], [4.77, 15.45, 49.35], [3.56, 17.47, 46.23], [4.77, 15.45, 45.0], [4.77, 15.45, 42.2], [3.56, 17.47, 40.97], [4.77, 15.45, 37.85], [3.57, 17.48, 36.63], [3.59, 17.48, 33.85], [4.84, 15.45, 32.67], [1.2, 1.28, 54.61], [7.14, 3.3, 53.38], [7.14, 3.31, 50.58], [1.19, 1.28, 49.35], [7.13, 3.31, 46.23], [1.18, 1.28, 45.0], [1.18, 1.28, 42.2], [7.13, 3.31, 40.97], [1.19, 1.28, 37.85], [7.14, 3.3, 36.61], [-0.0, 3.31, 33.82], [1.22, 1.3, 32.55], [4.78, 19.49, 54.61], [3.57, 1.28, 53.38], [3.56, 1.29, 50.58], [4.77, 19.5, 49.35], [3.55, 1.28, 46.23], [4.77, 19.5, 45.0], [4.77, 19.5, 42.2], [3.55, 1.28, 40.97], [4.77, 19.5, 37.85], [3.56, 1.28, 36.62], [3.55, 1.28, 33.83], [4.73, 19.49, 32.51], [4.78, 3.3, 54.61], [3.57, 5.33, 53.38], [3.56, 5.33, 50.58], [4.77, 3.31, 49.35], [3.55, 5.33, 46.23], [4.76, 3.31, 45.0], [4.76, 3.31, 42.2], [3.55, 5.33, 40.97], [4.77, 3.3, 37.85], [3.56, 5.34, 36.59], [3.55, 5.35, 33.77], [4.77, 3.3, 32.63]], "largest_force_eV_per_A": 0.03}, "notes_on_the_results": {"warnings": ["r²SCAN all but closes Sc₂Te₃'s gap, so its edges are less sure.", "In r²SCAN's narrower gaps the two crystals' bands overlap, so charge that passes between them may make the offsets too small."]}, "run_times": ["structure search with the learned potential PET-MAD and D3 (240 atoms): 421 s on 16 vCPUs (AMD EPYC).", "r²SCAN+rVV10 potentials and edges of a bulk crystal in our DFT code, 2 runs (8 to 20 atoms): 8 to 26 s each on 16 vCPUs (Intel Xeon).", "HSE06 band edges of a bulk crystal in our DFT code (20 atoms): 36 s on 60 vCPUs (AMD EPYC).", "HSE06 band edges of a bulk crystal in our DFT code (8 atoms): 14 s on 16 vCPUs (Intel Xeon).", "r²SCAN+rVV10 relaxation of a slab in our DFT code (240 atoms): 379 s on 60 vCPUs (Intel Xeon).", "r²SCAN+rVV10 single point of a slab in our DFT code (240 atoms): 293 s on 60 vCPUs (Intel Xeon).", "r²SCAN+rVV10 relaxation of a slab in our DFT code, 2 runs (120 atoms): 78 to 119 s each on 16 vCPUs (AMD EPYC).", "r²SCAN+rVV10 single point of a slab in our DFT code, 2 runs (120 atoms): 170 to 235 s each on 16 vCPUs (Intel Xeon).", "r²SCAN+rVV10 relaxation of a slab in our DFT code, with no result as it stopped with an error, 2 runs: 247 to 295 s each on 16 vCPUs (AMD EPYC, Intel Xeon)."]}